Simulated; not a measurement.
{"formula": "Y2O2(CO3)", "space_group": "C2/c", "property": "Bader charges", "method": {"name": "r²SCAN, with Bader's analysis of the density", "program": "our DFT code", "known_error": "In our tests on over 100 crystals, our DFT code's and VASP's mean charges of an element differed by 0.01 e in the median, and by about 0.3 e at most, in perchlorates, where our DFT code's match a calculation with all the electrons."}, "notes": ["Sites are numbered by element in the order of the structure's list, and are given only where an element's atoms differ by 0.05 e or more.", "A Bader charge is not an oxidation state: in a salt it's usually smaller, and in an alloy it also counts how the atoms share the space.", "Our own script averages the atoms' charges, and gives any maximum of the density on a bond between two like atoms of a non-metal or metalloid to those atoms.", "The remaining notes are on the crystal's structure and ground state.", "The gap in r²SCAN is typically 20 to 30% too narrow, by our tests."], "values": {"mean_charges_e": {"Y": 2.26, "C": 2.41, "O": -1.39}, "charges_of_unlike_sites_e": {"O1": -1.33, "O2": -1.36, "O3": -1.42, "O4": -1.46, "O5": -1.36, "O6": -1.36, "O7": -1.33, "O8": -1.46}, "mean_basin_volumes_Å3": {"Y": 12.4, "C": 2.7, "O": 13.9}}, "structure": {"cell": {"a": 11.554, "b": 6.675, "c": 15.57, "beta": 104.47}, "sites": [["Y", "8f", 0.0525, 0.0901, 0.4078], ["Y", "8f", 0.113, 0.4192, 0.5969], ["Y", "8f", 0.2147, 0.4215, 0.9087], ["C", "4e", 0, 0.7943, 0.25], ["C", "8f", 0.1882, 0.2279, 0.2498], ["O", "4e", 0, 0.9847, 0.25], ["O", "8f", 0.0241, 0.2988, 0.8245], ["O", "8f", 0.0685, 0.4138, 0.4509], ["O", "8f", 0.104, 0.078, 0.5617], ["O", "8f", 0.1131, 0.2797, 0.178], ["O", "8f", 0.1726, 0.2687, 0.3268], ["O", "8f", 0.218, 0.3674, 0.7544], ["O", "8f", 0.2281, 0.0864, 0.9377]], "relaxed_in": "r²SCAN", "starting_structure": "a guess, made by putting other elements into another crystal's structure, and relaxing or resizing it with learned potentials"}, "ground_state": {"method": "r²SCAN", "program": "our DFT code", "energy_above_hull_meV_per_atom": 0, "magnetic_order": "none"}, "run_times": {"this_property": ["Our DFT code, r²SCAN single point with Bader charges (48 atoms, 72 k-points): 31 s on 16 vCPUs (AMD EPYC)."]}}